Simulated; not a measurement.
{"material": "Pm-3m KNiF₃(100) on Pca2₁ Bi₂WO₆(010)", "family": "junctions of semiconductors and insulators", "design": {"substrate": "Bi2WO6", "film": "KNiF3", "fit": 1}, "method": "Our DFT code. r²SCAN+rVV10 with PAW at 480 eV and a dipole correction, on two stoichiometric slabs that meet at one interface, in vacuum. A metal's slab is about 12 Å thick, and another's about 18 to 22 Å, or less in the densest crystals. The learned potential PET-MAD, with D3, thins the strained film, relaxes each slab's far face, and searches the placings of a few stored endings. It moves a magnetic metal, and some other magnets, only as a whole, and those thin as a usual metal does. For up to three pairs of endings, DFT then relaxes up to 6 Å on each side of the interface, with the rest of the film rigid, and the same atoms of each slab alone. The values are those of the pair with the highest work of separation less the cost of its two cuts, which is the potential's less what the bare slabs gain in DFT. Band edges are the unstrained bulk crystals' in HSE06, plus spin–orbit shifts from r²SCAN in VASP where an element is as heavy as Cu (in a magnet, only with Se, Br, Te or I). They are lined up by the atoms' potentials in each slab's middle, and followed to the interface along any field there. Where a metal's carriers enter r²SCAN's own bands, they are read just behind the relaxed atoms. The crystals were relaxed once beforehand in VASP's r²SCAN+rVV10, and PET-MAD ranked their faces.", "check_against_measurements": {"summary": "The valence offsets were compared with published measurements on 103 pairs, whatever face was measured, and the conduction offsets on 40, many of them derived from measured gaps. They were 0.91 and 0.93 eV off (root mean square). Half of the valence offsets were within 0.38 eV, but 19 missed by over 1 eV, and the worst by 3.9 eV. Sorted afterwards, those with a face that is said to be made neutral by a partly filled plane, or with a warning of a field, did no better than predicting no change, and those with a gap of over 6 eV were about 1.2 eV off. The work and the dipole are unchecked. About a fifth of the library was added after this comparison: most of its magnets, ordered alloys and semimetals, every crystal of over 24 atoms, and those with Pr, Nd or a noble gas.", "properties": {"valence offset": {"bar": "missed, with a mean error in a change of 0.92 eV, against a bar of 0.35 and 1.76 for predicting no change", "least_change_taken_as_resolved": "0.95 eV"}, "conduction offset": {"bar": "missed, with a mean error in a change of 0.70 eV, against a bar of 0.35 and 1.42 for predicting no change", "least_change_taken_as_resolved": "0.95 eV"}}}, "known_limit": "Our DFT code often warns that a k-mesh, which is shifted off Γ, lacks the crystal's symmetry. For 107 bulk crystals with that warning, the HSE06 gaps were within 0.1 eV of VASP's. Its effect on the slabs is untested.", "no_result": "The band edges of bulk Bi₂WO₆ couldn't be calculated, so no DFT was run on the interface. The electrons did not reach self-consistency.", "run_times": ["r²SCAN+rVV10 potentials and edges of a bulk crystal in our DFT code, 2 runs (10 to 36 atoms): 12 s each on 16 vCPUs (AMD EPYC, Intel Xeon).", "HSE06 band edges of a bulk crystal in our DFT code (36 atoms): 23 s on 60 vCPUs (AMD EPYC).", "a step, with no result: 843 s on 16 vCPUs (AMD EPYC).", "HSE06 band edges of a bulk crystal in our DFT code (10 atoms): 20 s on 16 vCPUs (AMD EPYC).", "structure search with the learned potential PET-MAD and D3 (122 atoms): 371 s on 16 vCPUs (AMD EPYC)."]}